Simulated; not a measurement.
{"property": "ideal shear strength", "host": "CuPd", "host_structure": "B2", "load": "shear on (1 1 0) along [1 -1 1]", "series": ["Ideal strengths of B2 CuPd", "The ideal strength of B2 crystals in shear on (1 1 0) along [1 -1 1]"], "definition": "The crystal's (1 1 0) planes, whose normal is z, are sheared evenly towards [1 -1 1], which is x, with its atoms and the other five stresses relaxed. The ideal strength is the first peak of the true stress against the engineering strain, along a path that keeps the cell's periodicity and the symmetry that the load leaves. It is an upper bound for a crystal with no defects, and real ones usually fail far below it.", "method": "r²SCAN, PBEsol and RPBE each relaxed the crystal and followed its own path, in VASP 6.6.1 (a patched build), in a cell of 2 atoms with 5,488 k-points and Methfessel–Paxton smearing of 0.2 eV. All values are from plane waves to 600 eV and the PAW datasets Cu_GW and Pd_sv_GW. Stresses were corrected for the basis's Pulay stress. An optimiser of ours relaxed whatever the load's symmetry leaves free, until what was left should change the stress by about 1% or 0.02 GPa, though a point, even the peak, can be some 6% high where the crystal is about to give way. The highest point was then nudged, within that symmetry, and relaxed again more tightly. A fall of under 2% or 0.12 GPa isn't counted as a peak. The peak is the highest calculated point, so its strain can be off by half a step, and its stress can be about 2% low. The runs had no spin, and at the highest stress a start from parallel moments found no lower state. r²SCAN's path was tested near its highest stress, and further back if it was unstable there. The test took the phonons by finite displacements (Phonopy), at the 8 wavevectors of a supercell of 16 atoms with 280 k-points, and long waves in every direction from the elastic constants under that stress. It misses instabilities at other wavevectors, and any that has healed by that strain. Wavevectors are in the conventional cell's reciprocal vectors. There is no spin–orbit coupling, zero-point motion or temperature.", "known_errors": "On the cases calculated so far, the main method missed its check against published measurements, most of them taken from abstracts or at second hand: a crystal's lowest limit in shear differed from the stress at an indenter's first pop-in by 38% (1.9 GPa) at the median of 22 crystals, and was the higher in 12, and the order was right in 83% of the pairs whose measurements differ by over 30%. In a sample of cases, a finer k-mesh with less smearing moved most peaks by under 1%, but several metals' by up to 7%. Where a curve pauses, the mesh can also decide whether that pause counts as the first peak, and so change the value severalfold. Single points in a second code, our DFT code, on the same structures gave most peak stresses within 2%, and all over 1 GPa within 6%. A metal's first slope is less certain than its peak. ", "doubts": ["Some of these results are doubtful; see the notes after them."], "peak_stress_GPa": {"r2SCAN": 1.41, "PBEsol": 1.29, "RPBE": 1.06}, "agreement": "The methods span 0.35 GPa, or 28% of their mean size.", "strain_at_the_peak_percent": {"r2SCAN": 11.4, "PBEsol": 8.8, "RPBE": 9.6}, "how_the_path_ends": {"r2SCAN, PBEsol and RPBE": "The stress passes through a smooth peak."}, "earlier_instability": "In r²SCAN the path becomes unstable at about 4.5% strain and 1.0 GPa, which is 71% of its highest stress, by a soft phonon at q = (0.5, 0, 0.5). Beyond that the crystal would leave this path. It may fail there, or turn into a less symmetric form that carries more, which wasn't followed.", "peak_stress_over_modulus_under_this_load_r2SCAN": 0.052, "unstrained_crystal": {"space_group": "Pm-3m (221)", "conventional_cell_to_which_the_indices_refer": {"r2SCAN": {"a_ang": 2.98}, "PBEsol": {"a_ang": 2.961}, "RPBE": {"a_ang": 3.046}}, "modulus_under_this_load_from_the_elastic_constants_r2SCAN_GPa": 27.2, "the_same_from_a_parabola_through_the_path's_first_three_points_r2SCAN_GPa": 28.6, "structure_r2SCAN": {"cell_ang": [[1.72, 1.217, 2.107], [-1.72, -1.217, 2.107], [1.72, -2.433, 0.0]], "atoms_ang": ["Cu 0.000 0.000 0.000", "Pd 0.860 -1.217 2.107"]}}, "path_r2SCAN": {"columns": ["strain_percent", "stress_GPa", "energy_meV_per_atom", "volume_change_percent", "strain_along_z_percent", "the_Cu–Cu_bond_that_stretches_most_ang"], "rows": ["0.0 | 0.0 | 0.0 | 0.0 | 0.0 | 2.98", "1.4 | 0.38 | 0.2 | 0.0 | 0.0 | 3.003", "3.5 | 0.87 | 1.3 | 0.0 | 0.1 | 3.043", "7.0 | 1.31 | 4.6 | 0.1 | 0.5 | 3.12", "7.9 | 1.35 | 5.6 | 0.1 | 0.7 | 3.141", "8.8 | 1.37 | 6.6 | 0.1 | 0.8 | 3.162", "10.5 | 1.41 | 8.5 | 0.2 | 1.1 | 3.205", "11.4 | 1.41 | 9.5 | 0.2 | 1.2 | 3.227", "11.8 | 1.41 | 9.9 | 0.2 | 1.2 | 3.238", "12.2 | 1.34 | 10.4 | 0.2 | 1.3 | 3.25", "14.0 | 0.91 | 11.9 | 0.2 | 1.8 | 3.304"]}, "tests_of_stability_r2SCAN": {"columns": ["strain_percent", "lowest_phonon", "stiffness_of_the_softest_long_wave_GPa"], "rows": ["3.5 | 0.68 THz at q = (0.5, 0.5, 0) | 13.8", "7.0 | 1.05i THz at q = (0.5, 0, 0.5) | 7.1", "8.8 | 1.32i THz at q = (0.5, 0, 0.5) | 5.8"]}, "path_PBEsol_strain_percent_and_stress_GPa": "0.0 0.0; 1.4 0.35; 3.5 0.8; 7.0 1.22; 8.8 1.29; 10.5 1.27; 14.0 0.37", "path_RPBE_strain_percent_and_stress_GPa": "0.0 0.0; 1.4 0.27; 3.5 0.62; 7.0 0.98; 8.8 1.04; 9.6 1.06; 10.5 1.04; 11.4 1.03; 12.2 0.9; 14.0 0.49", "at_the_highest_stress_r2SCAN": {"space_group": "P-1 (2)", "stresses_xx_yy_zz_yz_xz_xy_GPa_tension_positive": [0.01, -0.02, 0.0, 0.01, 1.41, -0.01], "bonds_in_the_cell_with_their_lengths_unstrained_and_here_ang": ["1 Cu–Cu: 2.98 to 3.23", "1 Pd–Pd: 2.98 to 3.23", "2 Cu–Pd: 2.58 to 2.60", "4 Cu–Pd: 2.58 to 2.59", "2 Cu–Pd: 2.58 to 2.58", "1 Cu–Cu: 2.98 to 2.90", "1 Pd–Pd: 2.98 to 2.90", "1 Cu–Cu: 2.98 to 2.84", "1 Pd–Pd: 2.98 to 2.84"], "structure": {"cell_ang": [[2.018, 1.339, 2.132], [-1.539, -1.064, 2.132], [1.618, -2.403, 0.0]], "atoms_ang": ["Cu 0.000 0.000 0.000", "Pd 1.049 -1.064 2.132"]}}, "notes_on_the_results": {"doubts": ["The peak in r²SCAN, PBEsol and RPBE is under 1.5 GPa. The k-mesh can move a metal's stress by a few tenths of a GPa, so it is rough, and may be a ripple that hides a later peak."]}, "run_times": ["r²SCAN relaxation of the crystal, in VASP (2 atoms): 168 s on 16 vCPUs (AMD EPYC).", "r²SCAN relaxations along the path, in VASP, 3 runs (2 atoms): 1,180 to 1,491 s each on 16 vCPUs (Intel Xeon).", "r²SCAN single point at the peak, and a trial of moments, in VASP (2 atoms): 799 s on 16 vCPUs (Intel Xeon).", "r²SCAN phonons and stiffness of the unstrained crystal, in VASP (32 atoms): 3,199 s on 32 vCPUs (AMD EPYC).", "r²SCAN phonons and stiffness of the strained crystal, in VASP, 3 runs (16 atoms): 3,868 to 5,873 s each on 32 vCPUs (AMD EPYC, Intel Xeon).", "PBEsol relaxation of the crystal, in VASP (2 atoms): 34 s on 16 vCPUs (AMD EPYC).", "PBEsol relaxations along the path, in VASP, 2 runs (2 atoms): 909 to 1,209 s each on 16 vCPUs (AMD EPYC).", "RPBE relaxation of the crystal, in VASP (2 atoms): 44 s on 16 vCPUs (AMD EPYC).", "RPBE relaxations along the path, in VASP, 2 runs (2 atoms): 1,322 to 1,580 s each on 16 vCPUs (AMD EPYC, Intel Xeon)."]}